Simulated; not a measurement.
{"formula": "Ra2SrRuO6", "space_group": "Fm-3m", "property": "magnetocrystalline anisotropy and orbital moments", "method": {"name": "r²SCAN with spin–orbit coupling, by second variation with a local stand-in for r²SCAN's exchange–correlation kernel in the spins' response", "program": "dft", "known_error": "On 20 ferromagnetic metals in our tests, given their measured structures and orders, it had the measured easy direction for 15 and the anisotropy constant within a factor of two for 10, but another order can reverse its sign."}, "notes": ["These values belong to the calculated collinear order, which may well not be the real one, and another order would have others.", "The finest k-mesh has 864 points, with 176 empty bands and a smearing of 0.1 eV.", "In the calculated order, spins are opposed in half of the Ru–Ru pairs at 6.10 Å and in all at 8.63 Å. The real crystal's pattern can be another.", "The remaining notes are on the crystal's structure and ground state.", "Nearly all the compounds of Ra from which the hull is built are copies of like elements' compounds, so a missing competing phase is likelier than usual.", "Without a U, r²SCAN can turn an insulating oxide or halide with moments into a metal.", "The magnetic orders were compared without spin–orbit coupling, which is strong on Ru, and can change which is lowest.", "r²SCAN can give a metal moments that are too large, or that the real one lacks, and can choose the wrong order."], "caution": "The crystal's structure or ground state is in some doubt; see the notes after the results.", "structure": {"cell": {"a": 8.627}, "sites": [["Ra", "8c", 0.25, 0.25, 0.25], ["Sr", "4a", 0, 0, 0], ["Ru", "4b", 0.5, 0.5, 0.5], ["O", "24e", 0.2778, 0, 0]], "relaxed_in": "r²SCAN", "starting_structure": "a guess, made by putting other elements into another crystal's structure, with its cell estimated from like compounds, by learned potentials and a fit to DFT's volumes"}, "values": {"anisotropy_constant_MJ_per_m3": null}, "ground_state": {"method": "r²SCAN", "program": "dft", "energy_above_hull_meV_per_atom": 0, "magnetic_order": "antiferromagnetic"}, "notes_on_the_results": {"notes": ["None of the figures below is given as a value, since it is an oxide or a halide that comes out as a metal, which is often false and then spoils the anisotropy.", "Spin–orbit coupling is added to the collinear state by second variation. In r²SCAN the spin moments within atomic spheres are Ru ±1.06, O ±0.06 μB.", "The easy axis comes out as [1 1 −1]. Spins at right angles to it, along [1 −1 0], cost 2.87 meV per magnetic atom more, so K = 2.87 MJ/m³, to within about 0.30 from the k-points and their smearing. The order has less symmetry than the crystal, and this is for the domain whose spins are reversed by the shortest step along [110] and kept by that along [011].", "Orbital moments within atomic spheres, in second variation, with the spins along [1 1 −1] and then along [1 −1 0], and positive where parallel to the atom's spin: Ru −0.037 and −0.028 μB.", "The remaining notes are on the crystal's structure and ground state.", "The Ru ions lie on a symmetry axis and, by a rough count from the net moment, may have their d level partly filled. Uniform strains that split it led to no clearly lower state, but no run started from a Jahn–Teller distortion that alternates from ion to ion. So r²SCAN could have missed a gap that needs such a distortion, or an order of the orbitals or charges.", "In its magnetic order, a distortion strains the crystal by up to 0.5% and shifts atoms by up to 0.02 Å, which is averaged out in the structure that is given."]}, "run_times": {"this_property": ["r²SCAN single point with force-theorem magnetic anisotropy, 2 runs (20 atoms, 108 k-points, spin-polarised): 72 s and 3.7 min (864-point k-mesh for the non-self-consistent bands) on 16 vCPUs (Intel Xeon).", "pymatgen, Ewald sums of magnetic dipoles: 1 s on 4 vCPUs (AMD EPYC).", "Together these used 79 vCPU-minutes."]}}